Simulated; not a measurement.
{"film": "amorphous InGaZnO₄ of low density (5.24 g/cm³)", "defect": "an added H₂ molecule", "series": "H₂ molecules in amorphous InGaZnO₄ of low density (5.24 g/cm³), from site to site", "method": "Plane-wave PAW DFT in our DFT code, at the one k-point (¼, ¼, ¼) and at the film's own fixed lattice. r²SCAN found the structures, with the middle of a smooth cutoff at 330 eV in the searches and then at 540 eV. HSE06, DD-PBE0 and HISS are single points at those structures, at 510 eV. DD-PBE0 has 1/ε∞ = 0.307 of exact exchange, by the film's calculated ε∞, and HISS is a double range-separated hybrid. An even number of electrons was relaxed without spin, and then tested for a lower magnetic state in r²SCAN, but in the hybrids only at saddles with a narrow gap. \"HSE06, relaxed\" is no single point, but has each structure converged again in HSE06. At each charge DFT relaxed starting structures about the site, and for a full shell that stayed there a learned potential proposed more. The lowest form at the site was taken, which needn't be the lowest in the cell. Where hops were searched, it then settled, step by step, into any lower minimum that it reaches with its electrons kept, either over less than 0.2 eV or, if that minimum is no hop away, by a way no higher than its lowest hop. Values are for the settled form unless they say otherwise. Only intact H₂ was searched, and a split pair may lie lower. Its turning is treated as a harmonic vibration, which is crude in a wide void. A hop moves an O or H by over 1.5 Å to another site, or changes what an H is bonded to. It keeps any trapped electrons at every minimum and saddle on its way, and in r²SCAN has a barrier back of at least 0.15 eV. Its barrier is r²SCAN's highest saddle over the start, with no zero-point energy or correction for images. Where it has several, those within 0.1 eV of that one were tested too, and some lower ones, as where its prefactor is large. Its rate adds the waiting time over any of them that lengthens the wait by a quarter or more in some method. An untested one may still be the slowest. A rate is along that one way, and counts no time in any minimum but the start. A hop's end may fall further. A single hop may be undone, so these aren't the activation energies of diffusion. Climbing-image nudged elastic bands (NEBs) ran towards the likeliest neighbouring minima. A saddle was sought at each hump, and any that converged was relaxed down both sides, until saddles, or NEBs with no hump, joined the two ends, or a few rounds had run. The lowest hops found are given, with each sort of end in turn. Rates are from harmonic transition-state theory with quantum modes and no thermal expansion, times Skodje and Truhlar's tunnelling factor for a parabolic barrier. A prefactor is one saddle's rate divided by exp(−barrier/kT), so it includes the zero-point energy, which the barrier leaves out. Every method's rate has r²SCAN's prefactor, in which any other mode within 15 cm⁻¹ of zero counts as 15. The modes are the whole cell's, at the lower cutoff. Structures and charges are r²SCAN's. In, Ga and Zn count as bonded to O within 2.65, 2.35 and 2.5 Å, and to H within 2.45, 2.2 and 2.25. A bond to O is broken or made if it passes that by 0.15 Å on both sides. Coordinates are in Å from the O, the vacant site, the H or the middle of two H.", "film's_making": "The film is modelled by 8 cubic, periodic and stoichiometric cells of 168 atoms, with no surface and no hydrogen of their own. A learned potential cooled each from a melt, at 10 K/ps from 1,900 to 700 K, in a swollen box that it then released, which left it less dense, with wider voids. r²SCAN relaxed the cells to zero pressure, though a cube keeps a shear stress of about 1 GPa, and aged them: it put a vacancy (neutral, and +2) or a proton at each O, or a hydride beside each metal atom, relaxed, undid that and relaxed again, and kept any form that was over 0.04 eV lower with no O–O or metal–metal bond. A wider search can still find lower ones. A sputtered or ALD film isn't made so, and its structure may differ.", "known_errors": "At 34 sites r²SCAN's search was repeated with twice the effort and another seed. Of their 50 lowest barriers, 37 stayed within 0.05 eV. The rest moved by a median of 24%, and three several-fold, mostly as the defect began in another form. At the full cutoff and with opposite finite differences, 12 hops' r²SCAN prefactors moved by 0.08 of a decade (root mean square; 20%), but the harmonic approximation itself wasn't tested. Converged again in cells eight times as large, in r²SCAN at the lower cutoff, 61 barriers moved by 0.10 eV (root mean square; 12% of their mean), and most where the defect rearranges the film widely. Nine more had saddles whose filled level lay over r²SCAN's conduction edge or within 0.3 eV of it, and at least four of those ionised. Even with their electrons kept at the defect, the nine fell by 25% on average (17% in HSE06 at those structures), and two by over 75%. At the same structures, 31 r²SCAN barriers differed in VASP by 0.05 eV (root mean square; 6%). Against the RPA at the same structures, 36 barriers of defects with H were on average 12% lower in r²SCAN, and 7 to 8% in HSE06 and DD-PBE0, while HISS's scattered by 12%. For 24 of bare vacancies, the root mean square difference was 5% in HSE06 and DD-PBE0, 10% in r²SCAN and 14% in HISS.", "lab_check": "We found no measured barrier or rate that is known to be this defect's, so these values are unchecked. Models of films' anneals and transistors' drift that were built on like calculations have missed their tests against measurements.", "cell": {"atoms": "In24 Ga24 Zn24 O96", "side_Å": 13.49, "film's_density_g/cm³": 5.24}, "site": "cell 6, site 101, an O that was chosen beside its cell's widest void", "charges": [{"charge": "0", "start": {"hydrogen_is": "H₂", "hydrogen": [{"nearest_O_Å": 2.711, "other_H_Å": 0.749, "Bader_charge_e": 0.03}, {"nearest_O_Å": 2.819, "other_H_Å": 0.749, "Bader_charge_e": -0.02}]}, "search": "198 relaxations at neighbouring places, 158 NEBs and 164 saddles", "hops": [{"hop": "H₂ moves to another place", "saddles_on_the_way": 2, "at_the_highest": "a rearrangement on the way", "H_moves_Å": [3.72, 2.85], "film's_change": {"furthest_move": "Ga by 1.11 Å", "move_over_0.5_Å": "1 Ga", "bonds_broken": "1 In–O and 1 Ga–O", "bonds_made": "1 In–O and 1 Ga–O"}, "saddle": {"its_unstable_mode_moves_most": "Ga", "hydrogen": [{"nearest_O_Å": 2.598, "other_H_Å": 0.749, "Bader_charge_e": 0.01}, {"nearest_O_Å": 3.042, "other_H_Å": 0.749, "Bader_charge_e": -0.01}], "moving_O's_metals": "Ga at 1.90 Å (4 O), In at 2.12 Å (5 O), Zn at 2.31 Å (4 O), Ga at 2.32 Å (5 O)", "atoms_within_3.5_Å_of_the_moving_O_xyz": "O 0.00 0.00 0.00; Ga 0.66 -0.34 -1.74; In 0.07 1.99 0.73; Zn -1.99 -0.78 -0.87; Ga 0.72 -0.71 2.08; O -0.82 -1.34 -2.23; O 0.24 0.96 2.54; O 2.10 -1.42 -1.36; O 0.67 2.74 -1.18; O 2.47 -0.87 1.68; O -0.52 -2.00 2.39; O -2.73 -1.66 0.65; O -1.90 2.61 0.44; Ga 3.25 -1.10 0.03; O 1.06 0.69 -3.21", "imaginary_wavenumber_cm⁻¹": 138}, "end": {"hydrogen_is": "H₂", "hydrogen": [{"nearest_O_Å": 2.573, "other_H_Å": 0.749, "Bader_charge_e": 0.0}, {"nearest_O_Å": 2.985, "other_H_Å": 0.749, "Bader_charge_e": -0.01}]}, "end_over_the_start_eV": {"r²SCAN": 0.05, "HSE06": 0.09, "DD-PBE0": 0.1, "HISS": 0.15, "HSE06, relaxed": 0.09}, "barrier_eV": {"r²SCAN": 0.36, "HSE06": 0.45, "DD-PBE0": 0.49, "HISS": 0.57, "HSE06, relaxed": 0.45}, "barrier's_range_across_methods": {"eV": 0.21, "percent_of_their_mean": 45}, "zero-point_change_eV": -0.03, "rates": {"100 °C": {"prefactor_THz": 5.4, "log10_of_the_rate_per_second": {"r²SCAN": 7.8, "HSE06": 6.6, "DD-PBE0": 6.1, "HISS": 5.0, "HSE06, relaxed": 6.6}, "range_in_decades": 2.8, "H's_rate_over_D's": 1.0}, "250 °C": {"prefactor_THz": 4.8, "log10_of_the_rate_per_second": {"r²SCAN": 9.2, "HSE06": 8.3, "DD-PBE0": 8.0, "HISS": 7.2, "HSE06, relaxed": 8.3}, "range_in_decades": 2.0, "H's_rate_over_D's": 1.0}, "400 °C": {"prefactor_THz": 4.6, "log10_of_the_rate_per_second": {"r²SCAN": 9.9, "HSE06": 9.3, "DD-PBE0": 9.0, "HISS": 8.4, "HSE06, relaxed": 9.3}, "range_in_decades": 1.6, "H's_rate_over_D's": 1.0}}}, {"hop": "from H₂ to one H on metal and a hydroxyl", "saddles_on_the_way": 2, "H_moves_Å": [3.98, 2.9], "film's_change": {"furthest_move": "Zn by 0.82 Å", "move_over_0.5_Å": "1 Zn", "bonds_broken": "1 Zn–O"}, "saddle": {"its_unstable_mode_moves_most": "H", "hydrogen": [{"nearest_O_Å": 1.343, "next_O_Å": 2.64, "between_those_O_Å": 2.94, "nearest_O's_metals": "In at 2.13 Å (5 O), In at 2.17 Å (5 O), In at 2.22 Å (6 O)", "its_metals": "Zn at 2.13 Å (3 O)", "other_H_Å": 0.941, "Bader_charge_e": 0.37}, {"nearest_O_Å": 2.28, "its_metals": "Zn at 1.72 Å (3 O)", "other_H_Å": 0.941, "Bader_charge_e": -0.35}], "atoms_within_3.5_Å_of_the_moving_H_xyz": "H 0.00 0.00 0.00; H -0.29 0.07 -0.89; O 0.38 0.05 1.29; Zn 0.17 -1.45 -1.55; O 1.50 -2.15 -0.31; In 0.64 2.19 1.54; In -1.34 -0.25 2.50; In 1.92 -1.51 1.63; O 0.59 2.86 -0.40; O -1.64 -2.31 -1.39; O 2.81 1.07 -1.21; O -1.35 1.93 2.49; O -1.60 -2.25 2.10", "imaginary_wavenumber_cm⁻¹": 653}, "end": {"hydrogen_is": "one H on metal and a hydroxyl", "hydrogen": [{"nearest_O_Å": 1.003, "next_O_Å": 2.56, "between_those_O_Å": 2.9, "nearest_O's_metals": "In at 2.19 Å (5 O), In at 2.22 Å (5 O), In at 2.30 Å (6 O)", "other_H_Å": 1.571, "Bader_charge_e": 0.57}, {"nearest_O_Å": 2.561, "its_metals": "Zn at 1.58 Å (3 O)", "other_H_Å": 1.571, "Bader_charge_e": -0.41}]}, "end_over_the_start_eV": {"r²SCAN": 0.14, "HSE06": 0.13, "DD-PBE0": 0.15, "HISS": 0.18, "HSE06, relaxed": 0.14}, "barrier_eV": {"r²SCAN": 0.38, "HSE06": 0.44, "DD-PBE0": 0.48, "HISS": 0.55, "HSE06, relaxed": 0.46}, "barrier's_range_across_methods": {"eV": 0.17, "percent_of_their_mean": 36}, "zero-point_change_eV": 0.02, "rates": {"100 °C": {"prefactor_THz": 0.2, "log10_of_the_rate_per_second": {"r²SCAN": 6.1, "HSE06": 5.3, "DD-PBE0": 4.8, "HISS": 3.9, "HSE06, relaxed": 5.1}, "range_in_decades": 2.2, "H's_rate_over_D's": 1.9}, "250 °C": {"prefactor_THz": 0.12, "log10_of_the_rate_per_second": {"r²SCAN": 7.4, "HSE06": 6.8, "DD-PBE0": 6.4, "HISS": 5.8, "HSE06, relaxed": 6.7}, "range_in_decades": 1.6, "H's_rate_over_D's": 1.9}, "400 °C": {"prefactor_THz": 0.089, "log10_of_the_rate_per_second": {"r²SCAN": 8.1, "HSE06": 7.6, "DD-PBE0": 7.3, "HISS": 6.8, "HSE06, relaxed": 7.5}, "range_in_decades": 1.2, "H's_rate_over_D's": 1.8}}}, {"hop": "from H₂ to one H on metal and a hydroxyl", "saddles_on_the_way": 2, "H_moves_Å": [5.42, 3.35], "film's_change": {"furthest_move": "Zn by 1.52 Å", "move_over_0.5_Å": "1 Zn and 1 O", "bonds_broken": "1 In–O and 2 Zn–O", "bonds_made": "1 Zn–O"}, "saddle": {"its_unstable_mode_moves_most": "Zn", "hydrogen": [{"nearest_O_Å": 2.17, "its_metals": "Zn at 2.00 Å (3 O)", "other_H_Å": 0.768, "Bader_charge_e": 0.07}, {"nearest_O_Å": 2.875, "its_metals": "Zn at 2.04 Å (3 O)", "other_H_Å": 0.768, "Bader_charge_e": -0.03}], "atoms_within_3.5_Å_of_the_moving_H_xyz": "H 0.00 0.00 0.00; H -0.52 0.31 0.47; Zn -0.05 -1.47 1.34; O 1.55 -1.38 -0.62; O 2.70 0.89 1.05; O -1.75 -2.38 1.05; O 0.46 2.63 1.84; Ga 1.97 2.53 0.70; O 0.19 -0.27 3.41; O 1.43 -2.37 2.01; In 3.03 -1.38 0.87", "imaginary_wavenumber_cm⁻¹": 93}, "end": {"hydrogen_is": "one H on metal and a hydroxyl", "hydrogen": [{"nearest_O_Å": 0.975, "next_O_Å": 2.99, "between_those_O_Å": 3.07, "nearest_O's_metals": "Ga at 1.82 Å (4 O), In at 2.20 Å (6 O)", "other_H_Å": 1.868, "Bader_charge_e": 0.6}, {"nearest_O_Å": 2.771, "its_metals": "Zn at 1.56 Å (3 O)", "other_H_Å": 1.868, "Bader_charge_e": -0.4}]}, "end_over_the_start_eV": {"r²SCAN": -0.31, "HSE06": -0.34, "DD-PBE0": -0.32, "HISS": -0.29}, "barrier_eV": {"r²SCAN": 0.47, "HSE06": 0.53, "DD-PBE0": 0.59, "HISS": 0.67, "HSE06, relaxed": 0.55}, "barrier's_range_across_methods": {"eV": 0.2, "percent_of_their_mean": 35}, "zero-point_change_eV": 0.01, "rates": {"100 °C": {"prefactor_THz": 0.41, "log10_of_the_rate_per_second": {"r²SCAN": 5.3, "HSE06": 4.4, "DD-PBE0": 3.7, "HISS": 2.6, "HSE06, relaxed": 4.2}, "range_in_decades": 2.7, "H's_rate_over_D's": 0.9}, "250 °C": {"prefactor_THz": 0.39, "log10_of_the_rate_per_second": {"r²SCAN": 7.1, "HSE06": 6.5, "DD-PBE0": 5.9, "HISS": 5.2, "HSE06, relaxed": 6.3}, "range_in_decades": 1.9, "H's_rate_over_D's": 1.0}, "400 °C": {"prefactor_THz": 0.37, "log10_of_the_rate_per_second": {"r²SCAN": 8.1, "HSE06": 7.6, "DD-PBE0": 7.2, "HISS": 6.6, "HSE06, relaxed": 7.5}, "range_in_decades": 1.5, "H's_rate_over_D's": 1.0}}, "notes": ["At the end, relaxing in HSE06 led to another structure, with a move of 0.6 Å, so that has no value."]}], "notes": ["It also shifts to and from a neighbouring place, over less than 0.2 eV and with too low a barrier back to count as a hop."]}], "note_on_the_runs": "A run of rough relaxations has up to four, with the time of all and the steps of the longest.", "run_times": ["rough r²SCAN relaxations of a search, in our DFT code, 54 runs (170 atoms): 111 to 994 s each on 8 vCPUs (AMD EPYC).", "rough r²SCAN bands, with their saddles and descents, in our DFT code, 158 runs (170 atoms): 77 to 4,890 s each on 8 vCPUs (AMD EPYC, Intel Xeon).", "r²SCAN saddle search and single point, in our DFT code, 3 runs (170 atoms): 326 to 482 s each on 8 vCPUs (AMD EPYC).", "single points in HSE06, DD-PBE0, HISS, with the search for lower states, in our DFT code, 6 runs (170 atoms): 38 to 58 s each on one H200.", "HSE06 saddle search and single point, in our DFT code, 3 runs (170 atoms): 31 to 51 s each on one H200.", "r²SCAN relaxation and single point, in our DFT code, 3 runs (170 atoms): 199 to 265 s each on 8 vCPUs (AMD EPYC).", "HSE06 relaxation and single point, in our DFT code, 3 runs (170 atoms): 22 to 27 s each on one H200.", "the whole cell's rough r²SCAN force constants, by finite differences, in our DFT code, 4 runs (170 atoms): 181 to 193 s each on one H200."]}